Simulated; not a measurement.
{"material": "Pmmn Cu₃Sn(100) on I-42d AgInSe₂(101)", "family": "metals on semiconductors and insulators", "design": {"substrate": "AgInSe2", "film": "Cu3Sn", "fit": 1}, "method": "One abrupt interface between two stoichiometric slabs in vacuum, at 0 K, with the film strained to the substrate. Indices are on the axes of each space group's standard setting. Each crystal was relaxed beforehand in r²SCAN+rVV10 in VASP. The learned potential PET-MAD ranked its faces and endings, and with D3 chose the arrangement, and but for magnetic metals and some other magnets set the film's thinning and inner displacements and each slab's far face, which DFT holds as they are. r²SCAN+rVV10 in our DFT code (PAW, 480 eV, dipole correction) relaxed up to 6 Å on each side of the interface, and the same atoms of each slab alone, for up to three pairs of endings. The values are those of the pair with the highest work of separation less the cost of its two cuts, which is the potential's less what the bare slabs gain in DFT. Band edges are those of the unstrained bulk crystals in HSE06, plus any spin–orbit shift from r²SCAN in VASP, lined up by the atoms' potentials in each slab's middle, and followed to the interface along any field there.", "check_against_measurements": {"summary": "The barriers were compared with published measurements on 249 pairs, whatever face was measured and with a pair's two barriers related by its measured gap, and were 0.45 eV off for electrons and 0.53 for holes (root mean square), with the largest misses on wide gaps. Their differences between two substrates under one metal beat predicting none, though for electrons only narrowly without the gaps of over 5 eV, but those between two metals on one substrate didn't: they were 0.44 eV off against 0.38, though 70% of those measured at 0.2 eV or more had the right sign. The works were compared with those of 62 pairs, mostly from liquid drops on ceramics or glass and then raised by 28% (the median by which the solid metals' calculated surface energies exceed their liquids' measured surface tensions), and were 0.76 J/m² too high on average, most of all on nitrides, SiC and diamond, and their differences were worse than predicting none (1.04 against 0.54 J/m²). The dipole is unchecked. Where two metals' barriers were calculated to differ by 0.65 eV or more, the measured difference was typically a third of that, so a ranking of metals is the calculation's, and may not hold in real contacts. The 25 electron barriers that were calculated at 0.6 eV or less, with 1.5 eV or more for holes, were 0.5 eV too low on average. About a fifth of the library was added after this comparison: most of its magnets, ordered alloys and semimetals, every crystal of over 24 atoms, and those with Pr, Nd or a noble gas. Eleven electron barriers with those metals, seven of them Cr's, were then 0.77 eV off, or 0.43 without Cr on BN, which was 2.2 eV too low. Three more were stopped unfinished.", "properties": {"electron barrier": {"bar": "missed, with an error in a change of substrate of 0.63 eV, against a bar of 0.40 and 1.31 for predicting no change", "least_change_taken_as_resolved": "0.65 eV"}, "hole barrier": {"bar": "missed, with an error in a change of substrate of 0.80 eV, against a bar of 0.40 and 1.71 for predicting no change", "least_change_taken_as_resolved": "0.8 eV"}}, "failed": {"a barrier's change between two metals on one substrate": "an error of 0.44 eV, against a bar of 0.40 and 0.38 for predicting no change", "work of separation": "an error in a change of 1.04 J/m², against a bar of 0.45 and 0.54 for predicting no change"}}, "known_limit": "Against measurements of liquid metals on crystals with a gap, this method's works of separation did worse than predicting no change. They are those of ideal, clean faces, and can be many times the measured ones, above all on diamond, SiC and nitrides. Our DFT code often warns that a k-mesh, which is shifted off Γ, lacks the crystal's symmetry. For 107 bulk crystals with that warning, the HSE06 gaps were within 0.1 eV of VASP's. Its effect on the slabs is untested.", "warnings": ["Nothing tests how far the two crystals would react in time, or whether this interface could be grown. Other faces, endings or oxygen contents can give very different values."], "caution": "Some of these results are doubtful; see the notes after them.", "substrate": {"formula": "AgInSe2", "space_group": "I-42d", "lattice_lengths_A": [6.128, 6.128, 11.779], "face": "(101)", "cells_in_the_ending": 1, "outer_planes_before_relaxing": "Ag, Se at 0.7 Å, Ag at 1.4 Å, Se at 2.1 Å", "on_the_relaxed_bare_face": "each element's outermost atom lies at a depth of 0.0 Å for Se, 0.7 Å for Ag and 2.3 Å for In", "hse06_gap_eV": 0.88, "r2scan_rvv10_gap_without_spin_orbit_coupling_eV": 0.36, "spin_orbit_coupling_included": true, "bare_ionisation_energy_eV": 5.85, "bare_electron_affinity_eV": 4.97}, "film": {"formula": "Cu3Sn", "space_group": "Pmmn", "lattice_lengths_A": [4.282, 5.459, 4.757], "face": "(100)", "cells_in_the_ending": 1, "outer_planes_before_relaxing": "Cu₃Sn, Cu₃Sn at 2.1 Å", "on_the_relaxed_bare_face": "each element's outermost atom lies at a depth of 0.0 Å for Sn and 0.3 Å for Cu", "note": "The lattice lengths are the unstrained crystal's, and the bare levels the strained film's.", "bare_work_function_eV": 4.71}, "fit": "3 cells of Cu₃Sn(100) on 2 of AgInSe₂(101), with [011] along [11-1], in 81.4 Å² and 152 atoms; the film is strained by +3.4% and +1.0% in the plane and −1.8% along its normal", "values": {"electron_barrier_eV": -0.18, "hole_barrier_eV": 1.06, "work_of_separation_J_per_m2": 1.09, "shortest_distance_across_A": 2.47, "interface_dipole_eV": -0.07}, "standard_errors": {"electron_barrier_eV": 0.2, "hole_barrier_eV": 0.2, "interface_dipole_eV": 0.2}, "definitions": {"electron_barrier_eV": "The substrate's conduction edge less the Fermi level.", "hole_barrier_eV": "The Fermi level less the substrate's valence edge.", "work_of_separation_J_per_m2": "The energy to part the interface into two relaxed slabs, with the film still strained.", "shortest_distance_across_A": "The shortest distance between an atom of the substrate and one of the film.", "interface_dipole_eV": "How far joining raises the film's levels against the substrate's, from where a common vacuum level puts them.", "standard_errors": "Rough allowances for tied endings, a field in a slab, charge in r²SCAN's bands or a semimetal's gap on the k-mesh. They aren't statistical, and leave out the method's own error."}, "search": ["the learned potential PET-MAD, with D3's dispersion, relaxed 32 placings of 2 pairs of endings, and has a work of separation of 1.21 J/m² for this one", "AgInSe₂ ends, before relaxing and in one cell of its face, in Ag, Se at 0.7 Å, Ag at 1.4 Å, Se at 2.1 Å", "Cu₃Sn ends, before relaxing and in one cell of its face, in Cu₃Sn, Cu₃Sn at 2.1 Å"], "other_endings": ["in the same DFT with AgInSe₂ ending in Se, In at 0.7 Å, Se at 1.3 Å, In at 2.0 Å, which ranks 0.15 J/m² behind: electron barrier −0.09 eV, hole barrier 0.98 eV, dipole −0.25 eV and work of separation 0.94 J/m², with a bare ionisation energy of 5.94 eV for AgInSe₂ and Cu–Se nearest across (its joined cell's furthest atom, of In, moved 0.65 Å; less sure, for charge in r²SCAN's own bands and a negative barrier)"], "bonding": "shortest distance across 2.47 Å (Cu–Se, the film's atom first); contacts within 1.17 times their covalent radii and 0.7 Å of both atoms' shortest: Cu–Se 7.4 per nm² at 2.47–2.73 Å, Cu–Ag 12.3 per nm² at 2.53–2.86 Å, Sn–Ag 3.7 per nm² at 2.73–2.93 Å", "structure": {"cell_A": [[-3.064, 6.639, 0.0], [-9.192, -6.639, 0.0], [0.0, 0.0, 51.84]], "symbols": "Se In Se In Se Ag Se Ag Se In Se In Se Ag Se Ag Se In Se In Se Ag Se Ag Se In Se In Se Ag Se Ag Se In Se In Se Ag Se Ag Se In Se In Se Ag Se Ag Se In Se In Se Ag Se Ag Se In Se In Se Ag Se Ag Se In Se In Se Ag Se Ag Se In Se In Se Ag Se Ag Cu Cu Cu Sn Cu Cu Cu Sn Cu Cu Cu Sn Cu Cu Cu Sn Cu Cu Cu Sn Cu Cu Cu Sn Cu Cu Cu Sn Cu Cu Cu Sn Cu Cu Cu Sn Cu Cu Cu Sn Cu Cu Cu Sn Cu Cu Cu Sn Cu Cu Cu Sn Cu Cu Cu Sn Cu Cu Cu Sn Cu Cu Cu Sn Cu Cu Cu Sn Cu Cu Cu Sn", "substrate_atoms": 80, "positions_from_the_learned_potential_A": [[-10.58, -1.46, 6.76], [-3.46, 0.45, 8.04], [-4.63, 2.68, 7.67], [-3.08, 4.54, 8.57], [-7.48, 0.04, 9.42], [-8.96, -4.46, 9.9], [-10.79, -2.68, 10.65], [-9.21, -0.67, 11.3], [-4.6, 1.38, 12.05], [-3.06, 3.38, 12.7], [-7.63, -1.25, 13.38], [-9.19, -5.87, 14.06], [-1.53, 2.76, 14.71], [-9.19, -1.85, 15.42], [-4.63, 0.17, 16.1], [-3.06, 2.18, 16.78], [-7.66, -2.43, 17.49], [-3.06, 6.21, 18.14], [-1.5, 1.58, 18.82], [-9.19, -3.04, 19.5], [-10.72, -1.05, 20.15], [-3.06, 0.98, 20.86], [-4.63, 3.0, 21.54], [-3.06, 5.01, 22.22], [-1.53, 0.4, 22.93], [-9.19, -4.24, 23.58], [-10.69, -2.23, 24.26], [-9.19, -0.22, 24.94], [-4.6, 1.78, 25.59], [-3.06, 3.81, 26.29], [-7.69, -0.82, 26.97], [-9.19, -5.44, 27.65], [-10.66, -3.38, 28.35], [-9.21, -1.32, 29.01], [-4.63, 0.56, 29.77], [-3.05, 2.58, 30.28], [-7.48, -1.7, 30.92], [-4.25, -0.23, 32.27], [-1.93, 1.63, 32.49], [-9.53, -1.58, 32.5], [-4.45, -1.46, 6.76], [-9.59, 0.45, 8.04], [-7.7, -3.96, 7.67], [-6.15, -2.09, 8.57], [-1.35, 0.04, 9.42], [-5.9, 2.18, 9.9], [-4.66, -2.68, 10.65], [-3.08, -0.67, 11.3], [-7.66, -5.26, 12.05], [-6.13, -3.26, 12.7], [-4.56, 5.39, 13.38], [-6.13, 0.77, 14.06], [-7.66, 2.76, 14.71], [-3.06, -1.85, 15.42], [-10.76, 0.17, 16.1], [-9.19, 2.18, 16.78], [-4.6, 4.21, 17.49], [-6.13, -0.43, 18.14], [-7.63, 1.58, 18.82], [-6.13, 3.59, 19.5], [-4.6, -1.05, 20.15], [-9.19, 0.98, 20.86], [-7.69, -3.64, 21.54], [-6.13, -1.63, 22.22], [-7.66, 0.4, 22.93], [-6.13, 2.4, 23.58], [-4.56, -2.23, 24.26], [-3.06, -0.22, 24.94], [-7.66, -4.86, 25.59], [-6.13, -2.83, 26.29], [-1.56, -0.82, 26.97], [-6.13, 1.2, 27.65], [-7.7, 3.18, 28.4], [-3.14, -1.41, 28.92], [-10.82, 0.6, 29.82], [-6.28, -3.95, 30.39], [-4.43, 4.75, 30.8], [-11.95, -0.05, 32.16], [-7.91, 1.85, 32.44], [-6.08, 3.65, 32.42], [-6.82, -2.28, 44.74], [-9.34, 1.86, 44.78], [-7.0, 0.82, 44.76], [-7.18, 3.55, 45.08], [-8.49, 0.6, 42.73], [-5.7, -3.39, 42.75], [-6.32, 2.21, 42.75], [-8.02, -5.03, 42.79], [-6.78, -2.22, 40.7], [-9.41, 1.88, 40.68], [-6.93, 0.78, 40.68], [-7.18, 3.54, 40.62], [-8.43, 0.68, 38.57], [-5.75, -3.42, 38.56], [-6.24, 2.11, 38.56], [-8.01, -5.04, 38.59], [-6.7, -2.31, 36.5], [-9.37, 1.78, 36.47], [-6.92, 0.69, 36.45], [-7.14, 3.52, 36.44], [-8.52, 0.39, 34.36], [-5.74, -3.54, 34.37], [-6.1, 1.93, 34.45], [-8.04, -5.02, 34.33], [-4.77, 2.15, 44.74], [-4.23, -0.36, 44.78], [-4.96, 5.25, 44.76], [-2.07, 1.33, 45.08], [-3.39, -1.62, 42.73], [-3.65, 1.03, 42.75], [-1.21, -0.0, 42.75], [-5.98, -0.6, 42.79], [-4.73, 2.2, 40.7], [-4.31, -0.34, 40.68], [-4.89, 5.2, 40.68], [-2.07, 1.32, 40.62], [-3.37, -1.5, 38.57], [-3.81, 1.05, 38.6], [-1.15, -0.08, 38.6], [-6.0, -0.65, 38.59], [-4.69, 2.27, 36.48], [-4.39, -0.26, 36.49], [-4.91, 5.24, 36.54], [-2.08, 1.38, 36.56], [-3.36, -1.37, 34.52], [-3.6, 1.21, 34.39], [-1.18, -0.0, 34.48], [-6.0, -0.79, 34.29], [-11.92, -0.06, 44.74], [-2.19, 4.07, 44.78], [-9.04, -3.6, 44.76], [-9.22, -0.88, 45.08], [-1.34, 2.81, 42.73], [-10.8, -1.18, 42.75], [-8.36, -2.22, 42.75], [-3.94, 3.82, 42.79], [-11.88, -0.01, 40.7], [-2.26, 4.09, 40.68], [-8.97, -3.65, 40.68], [-9.22, -0.89, 40.62], [-10.48, -3.67, 38.6], [-10.96, -1.15, 38.59], [-8.24, -2.31, 38.57], [-3.97, 3.81, 38.6], [-11.89, 0.08, 36.54], [-2.33, 4.12, 36.5], [-9.02, -3.69, 36.5], [-9.26, -0.94, 36.51], [-10.5, -3.52, 34.34], [-11.04, -1.05, 34.47], [-8.16, -2.37, 34.52], [-4.0, 3.93, 34.35]], "relaxed_positions_A": [[-10.58, -1.46, 6.76], [-3.46, 0.45, 8.04], [-4.63, 2.68, 7.67], [-3.08, 4.54, 8.57], [-7.48, 0.04, 9.42], [-8.96, -4.46, 9.9], [-10.79, -2.68, 10.65], [-9.21, -0.67, 11.3], [-4.6, 1.38, 12.05], [-3.06, 3.38, 12.7], [-7.63, -1.25, 13.38], [-9.19, -5.87, 14.06], [-1.53, 2.76, 14.71], [-9.19, -1.85, 15.42], [-4.63, 0.17, 16.1], [-3.06, 2.18, 16.78], [-7.66, -2.43, 17.49], [-3.06, 6.21, 18.14], [-1.5, 1.58, 18.82], [-9.19, -3.04, 19.5], [-10.72, -1.05, 20.15], [-3.06, 0.98, 20.86], [-4.63, 3.0, 21.54], [-3.06, 5.01, 22.22], [-1.53, 0.4, 22.93], [-9.19, -4.24, 23.58], [-10.69, -2.23, 24.26], [-9.19, -0.22, 24.94], [-4.6, 1.78, 25.59], [-3.06, 3.81, 26.29], [-7.69, -0.82, 26.97], [-9.19, -5.44, 27.65], [-10.68, -3.39, 28.34], [-9.22, -1.34, 29.01], [-4.64, 0.53, 29.77], [-3.06, 2.55, 30.29], [-7.49, -1.72, 30.88], [-4.24, -0.24, 32.29], [-1.96, 1.57, 32.5], [-9.49, -1.55, 32.52], [-4.45, -1.46, 6.76], [-9.59, 0.45, 8.04], [-7.7, -3.96, 7.67], [-6.15, -2.09, 8.57], [-1.35, 0.04, 9.42], [-5.9, 2.18, 9.9], [-4.66, -2.68, 10.65], [-3.08, -0.67, 11.3], [-7.66, -5.26, 12.05], [-6.13, -3.26, 12.7], [-4.56, 5.39, 13.38], [-6.13, 0.77, 14.06], [-7.66, 2.76, 14.71], [-3.06, -1.85, 15.42], [-10.76, 0.17, 16.1], [-9.19, 2.18, 16.78], [-4.6, 4.21, 17.49], [-6.13, -0.43, 18.14], [-7.63, 1.58, 18.82], [-6.13, 3.59, 19.5], [-4.6, -1.05, 20.15], [-9.19, 0.98, 20.86], [-7.69, -3.64, 21.54], [-6.13, -1.63, 22.22], [-7.66, 0.4, 22.93], [-6.13, 2.4, 23.58], [-4.56, -2.23, 24.26], [-3.06, -0.22, 24.94], [-7.66, -4.86, 25.59], [-6.13, -2.83, 26.29], [-1.56, -0.82, 26.97], [-6.13, 1.2, 27.65], [-7.72, 3.16, 28.39], [-3.15, -1.44, 28.92], [-10.83, 0.58, 29.81], [-6.29, -3.97, 30.4], [-4.46, 4.71, 30.8], [-11.95, -0.11, 32.17], [-7.88, 1.79, 32.39], [-6.13, 3.69, 32.51], [-6.79, -2.27, 44.83], [-9.31, 1.86, 44.86], [-6.97, 0.82, 44.84], [-7.15, 3.55, 45.16], [-8.46, 0.6, 42.81], [-5.66, -3.39, 42.83], [-6.29, 2.21, 42.83], [-7.99, -5.03, 42.87], [-6.74, -2.22, 40.78], [-9.38, 1.88, 40.76], [-6.9, 0.78, 40.76], [-7.15, 3.54, 40.7], [-8.41, 0.7, 38.62], [-5.75, -3.41, 38.63], [-6.22, 2.09, 38.62], [-8.0, -5.06, 38.64], [-6.68, -2.32, 36.53], [-9.35, 1.8, 36.49], [-6.88, 0.72, 36.49], [-7.11, 3.55, 36.5], [-8.52, 0.42, 34.35], [-5.68, -3.55, 34.35], [-6.13, 1.94, 34.48], [-8.04, -5.0, 34.37], [-4.74, 2.15, 44.83], [-4.2, -0.36, 44.86], [-4.92, 5.25, 44.84], [-2.04, 1.34, 45.16], [-3.36, -1.62, 42.81], [-3.62, 1.03, 42.83], [-1.18, -0.0, 42.83], [-5.95, -0.6, 42.87], [-4.7, 2.2, 40.78], [-4.27, -0.34, 40.76], [-4.85, 5.2, 40.76], [-2.04, 1.32, 40.7], [-3.33, -1.46, 38.64], [-3.81, 1.05, 38.66], [-1.11, -0.1, 38.66], [-6.01, -0.67, 38.64], [-4.67, 2.26, 36.51], [-4.37, -0.26, 36.55], [-4.86, 5.25, 36.58], [-2.03, 1.39, 36.58], [-3.35, -1.34, 34.57], [-3.62, 1.21, 34.42], [-1.16, -0.04, 34.49], [-6.01, -0.79, 34.31], [-11.89, -0.06, 44.83], [-2.16, 4.07, 44.86], [-9.01, -3.6, 44.84], [-9.19, -0.88, 45.16], [-1.31, 2.81, 42.81], [-10.77, -1.18, 42.83], [-8.33, -2.22, 42.83], [-3.9, 3.82, 42.87], [-11.85, -0.01, 40.78], [-2.23, 4.09, 40.76], [-8.94, -3.65, 40.76], [-9.19, -0.89, 40.7], [-10.46, -3.66, 38.65], [-10.93, -1.16, 38.65], [-8.24, -2.34, 38.64], [-3.96, 3.79, 38.65], [-11.87, 0.06, 36.57], [-2.3, 4.13, 36.52], [-9.0, -3.66, 36.54], [-9.22, -0.92, 36.53], [-10.46, -3.5, 34.29], [-11.0, -1.04, 34.49], [-8.15, -2.37, 34.53], [-3.99, 3.92, 34.38]], "largest_force_eV_per_A": 0.015}, "notes_on_the_results": {"warnings": ["The Fermi level has reached r²SCAN's own conduction band, whose carriers hold it back, so the barriers are less sure. The edges are read just behind the relaxed atoms.", "A negative barrier's size isn't reliable, since the edges were corrected after the charge had settled, and the k-mesh misses the band's extremum. It means that there is little or no barrier, and that the other is about the gap.", "The joined cell has rearranged, moving an atom of Ag in AgInSe₂ by 2.0 Å, and another search could end elsewhere.", "The crystals have begun to react or mix, and the values include that. These atoms have lost at least half of their shortest bonds to their own crystal, and are bonded to the other: 1 Ag of AgInSe₂ (from Se to Cu).", "Alone, the slab of AgInSe₂ has rearranged, moving an atom of Ag by 1.2 Å, much as in the joined cell. Its bare levels are that slab's, and the work is measured against it."]}, "run_times": ["structure search with the learned potential PET-MAD and D3 (152 atoms): 283 s on 16 vCPUs (AMD EPYC).", "r²SCAN+rVV10 potentials and edges of a bulk crystal in our DFT code (8 atoms): 7 s on 16 vCPUs (AMD EPYC).", "HSE06 band edges of a bulk crystal in our DFT code (8 atoms): 14 s on 16 vCPUs (AMD EPYC).", "r²SCAN+rVV10 relaxation of a slab in our DFT code, 5 runs (72 to 152 atoms): 55 to 877 s each on 16 vCPUs (Intel Xeon).", "r²SCAN+rVV10 single point of a slab in our DFT code, 2 runs (152 atoms): 575 to 608 s each on 60 vCPUs (Intel Xeon).", "r²SCAN+rVV10 single point of a slab in our DFT code, 3 runs (72 to 80 atoms): 296 to 426 s each on 16 vCPUs (Intel Xeon)."]}